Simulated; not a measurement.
{"material": "Pnma CaTiO₃(001) on F-43m GaAs(110)", "family": "junctions of semiconductors and insulators", "design": {"substrate": "GaAs", "film": "CaTiO3", "fit": 1}, "method": "One abrupt interface between two stoichiometric slabs in vacuum, at 0 K, with the film strained to the substrate. Indices are on the axes of each space group's standard setting. Each crystal was relaxed beforehand in r²SCAN+rVV10 in VASP. The learned potential PET-MAD ranked its faces and endings, and with D3 chose the arrangement, and but for magnetic metals and some other magnets set the film's thinning and inner displacements and each slab's far face, which DFT holds as they are. r²SCAN+rVV10 in our DFT code (PAW, 480 eV, dipole correction) relaxed up to 6 Å on each side of the interface, and the same atoms of each slab alone, for up to three pairs of endings. The values are those of the pair with the highest work of separation less the cost of its two cuts, which is the potential's less what the bare slabs gain in DFT. Band edges are those of the unstrained bulk crystals in HSE06, plus any spin–orbit shift from r²SCAN in VASP, lined up by the atoms' potentials in each slab's middle, and followed to the interface along any field there.", "check_against_measurements": {"summary": "The valence offsets were compared with published measurements on 103 pairs, whatever face was measured, and the conduction offsets on 40, many of them derived from measured gaps. They were 0.91 and 0.93 eV off (root mean square). Half of the valence offsets were within 0.38 eV, but 19 missed by over 1 eV, and the worst by 3.9 eV. Sorted afterwards, those with a face that is said to be made neutral by a partly filled plane, or with a warning of a field, did no better than predicting no change, and those with a gap of over 6 eV were about 1.2 eV off. The work and the dipole are unchecked. About a fifth of the library was added after this comparison: most of its magnets, ordered alloys and semimetals, every crystal of over 24 atoms, and those with Pr, Nd or a noble gas.", "properties": {"valence offset": {"bar": "missed, with a mean error in a change of 0.92 eV, against a bar of 0.35 and 1.76 for predicting no change", "least_change_taken_as_resolved": "0.95 eV"}, "conduction offset": {"bar": "missed, with a mean error in a change of 0.70 eV, against a bar of 0.35 and 1.42 for predicting no change", "least_change_taken_as_resolved": "0.95 eV"}}}, "known_limit": "Our DFT code often warns that a k-mesh, which is shifted off Γ, lacks the crystal's symmetry. For 107 bulk crystals with that warning, the HSE06 gaps were within 0.1 eV of VASP's. Its effect on the slabs is untested.", "warnings": ["Nothing tests how far the two crystals would react in time, or whether this interface could be grown. Other faces, endings or oxygen contents can give very different values."], "caution": "Some of these results are doubtful; see the notes after them.", "substrate": {"formula": "GaAs", "space_group": "F-43m", "lattice_lengths_A": [5.65, 5.65, 5.65], "face": "(110)", "cells_in_the_ending": 1, "outer_planes_before_relaxing": "GaAs, GaAs at 2.0 Å", "on_the_relaxed_bare_face": "each element's outermost atom lies at a depth of 0.0 Å for As and 0.7 Å for Ga", "hse06_gap_eV": 1.31, "r2scan_rvv10_gap_without_spin_orbit_coupling_eV": 1.02, "spin_orbit_coupling_included": true, "bare_ionisation_energy_eV": 5.17, "bare_electron_affinity_eV": 3.86}, "film": {"formula": "CaTiO3", "space_group": "Pnma", "lattice_lengths_A": [5.444, 7.62, 5.363], "face": "(001)", "cells_in_the_ending": 1, "outer_planes_before_relaxing": "O₂, O at 0.7 Å, Ca₂Ti₂ at 1.1 Å, O at 1.5 Å", "on_the_relaxed_bare_face": "each element's outermost atom lies at a depth of 0.0 Å for O, 0.9 Å for Ca and 1.0 Å for Ti", "note": "The lattice lengths are the unstrained crystal's, and the bare levels the strained film's.", "hse06_gap_eV": 3.93, "r2scan_rvv10_gap_without_spin_orbit_coupling_eV": 2.82, "spin_orbit_coupling_included": false, "bare_ionisation_energy_eV": 7.08, "bare_electron_affinity_eV": 3.16}, "fit": "1 cell of CaTiO₃(001) on 2 of GaAs(110), with [100] along [001], in 45.1 Å² and 118 atoms; the film is strained by +4.9% and +3.8% in the plane and −2.7% along its normal", "values": {"valence_offset_eV": -3.66, "conduction_offset_eV": -1.04, "work_of_separation_J_per_m2": 1.24, "shortest_distance_across_A": 1.97, "interface_dipole_eV": -1.74, "alignment": "staggered (type II), with the lower conduction edge in CaTiO₃ and the higher valence edge in GaAs"}, "standard_errors": {"valence_offset_eV": 0.2, "conduction_offset_eV": 0.2, "interface_dipole_eV": 0.2}, "definitions": {"valence_offset_eV": "The film's valence edge less the substrate's.", "conduction_offset_eV": "The film's conduction edge less the substrate's.", "work_of_separation_J_per_m2": "The energy to part the interface into two relaxed slabs, with the film still strained.", "shortest_distance_across_A": "The shortest distance between an atom of the substrate and one of the film.", "interface_dipole_eV": "How far joining raises the film's levels against the substrate's, from where a common vacuum level puts them.", "standard_errors": "Rough allowances for tied endings, a field in a slab, charge in r²SCAN's bands or a semimetal's gap on the k-mesh. They aren't statistical, and leave out the method's own error."}, "search": ["the learned potential PET-MAD, with D3's dispersion, relaxed 32 placings, and has a work of separation of 1.26 J/m² for this one", "GaAs ends, before relaxing and in one cell of its face, in GaAs, GaAs at 2.0 Å", "CaTiO₃ ends, before relaxing and in one cell of its face, in O₂, O at 0.7 Å, Ca₂Ti₂ at 1.1 Å, O at 1.5 Å"], "other_endings": [], "bonding": "shortest distance across 1.97 Å (O–Ga, the film's atom first); contacts within 1.17 times their covalent radii and 0.7 Å of both atoms' shortest: O–Ga 4.4 per nm² at 1.97 Å, Ca–As 4.4 per nm² at 3.03–3.04 Å", "structure": {"cell_A": [[0.0, 5.65, 0.0], [-7.99, 0.0, 0.0], [0.0, 0.0, 56.0]], "symbols": "Ga As Ga As Ga As Ga As Ga As Ga As Ga As Ga As Ga As Ga As Ga As Ga As Ga As Ga As Ga As Ga As Ga As Ga As Ga As Ga As Ga As Ga As Ga As Ga As O O O Ca Ti Ti Ca O O O O O O Ca Ti Ti Ca O O O O O O Ca Ti Ti Ca O O O O O O Ca Ti Ti Ca O O O O O O Ca Ti Ti Ca O O O O O O Ca Ti Ti Ca O O O O O O Ca Ti Ti Ca O O O", "substrate_atoms": 48, "positions_from_the_learned_potential_A": [[-2.0, 2.42, 7.98], [-4.0, 1.23, 7.32], [-4.0, 0.01, 9.47], [-2.0, 4.25, 9.57], [-2.0, 2.81, 11.57], [-4.0, 1.39, 11.53], [-3.99, 0.0, 13.55], [-2.0, 4.24, 13.55], [-2.0, 2.82, 15.55], [-3.99, 1.41, 15.55], [-3.99, 0.0, 17.54], [-2.0, 4.24, 17.54], [-2.0, 2.82, 19.54], [-3.99, 1.41, 19.54], [-3.99, 0.0, 21.54], [-2.0, 4.24, 21.54], [-2.0, 2.82, 23.54], [-3.99, 1.41, 23.54], [-4.0, 5.64, 25.53], [-2.0, 4.23, 25.52], [-2.0, 2.85, 27.55], [-3.99, 1.43, 27.5], [-3.99, 5.54, 29.38], [-1.99, 4.1, 29.61], [-6.0, 2.42, 7.98], [-0.01, 1.23, 7.32], [-0.0, 0.01, 9.47], [-6.0, 4.25, 9.57], [-5.99, 2.81, 11.57], [-0.0, 1.39, 11.53], [-7.99, 0.0, 13.55], [-5.99, 4.24, 13.55], [-5.99, 2.82, 15.55], [0.0, 1.41, 15.55], [0.0, 0.0, 17.54], [-5.99, 4.24, 17.54], [-5.99, 2.82, 19.54], [-7.99, 1.41, 19.54], [-7.99, 0.0, 21.54], [-5.99, 4.24, 21.54], [-5.99, 2.82, 23.54], [0.0, 1.41, 23.54], [-7.98, 5.64, 25.53], [-5.99, 4.22, 25.54], [-5.99, 2.84, 27.58], [-7.99, 1.43, 27.5], [-7.98, 5.53, 29.37], [-5.98, 4.11, 29.64], [-0.03, 3.78, 48.68], [-3.75, 3.77, 48.68], [-5.91, 5.43, 47.91], [-1.86, 2.45, 47.83], [-3.87, 5.21, 47.7], [-7.85, 5.22, 47.69], [-5.88, 2.83, 47.88], [-1.92, 0.03, 47.58], [-7.69, 1.63, 46.82], [-4.15, 1.6, 46.81], [-7.69, 4.38, 46.1], [-4.11, 4.37, 46.12], [-1.95, 2.73, 45.55], [-5.83, 0.08, 45.29], [-3.78, 2.53, 45.24], [-7.81, 2.54, 45.19], [-1.88, 5.12, 45.09], [-5.97, 2.47, 44.84], [-0.26, 0.98, 44.11], [-3.62, 0.97, 44.13], [-0.27, 3.81, 43.66], [-3.6, 3.79, 43.67], [-5.97, 5.31, 42.97], [-1.86, 2.3, 42.68], [-3.8, 5.4, 42.56], [-7.8, 5.4, 42.62], [-5.85, 2.89, 42.5], [-1.98, 5.54, 42.19], [-7.6, 1.43, 41.5], [-4.27, 1.4, 41.49], [-7.6, 4.24, 41.06], [-4.26, 4.24, 41.06], [-1.97, 2.71, 40.36], [-5.86, 0.06, 40.07], [-3.82, 2.58, 40.0], [-7.81, 2.59, 39.98], [-1.85, 5.12, 39.89], [-5.96, 2.48, 39.58], [-0.27, 0.98, 38.87], [-3.61, 0.96, 38.9], [-0.27, 3.81, 38.44], [-3.6, 3.79, 38.45], [-5.97, 5.31, 37.76], [-1.86, 2.3, 37.46], [-3.8, 5.4, 37.34], [-7.8, 5.4, 37.41], [-5.85, 2.89, 37.28], [-1.98, 5.54, 36.97], [-7.64, 1.42, 36.31], [-4.25, 1.42, 36.32], [-7.65, 4.23, 35.77], [-4.22, 4.21, 35.79], [-1.99, 2.71, 35.05], [-5.87, 0.09, 34.97], [-3.82, 2.58, 34.77], [-7.75, 2.59, 34.73], [-1.81, 5.15, 34.77], [-5.96, 2.43, 34.44], [-0.12, 0.82, 33.81], [-3.76, 0.78, 33.87], [-0.08, 3.46, 33.0], [-3.82, 3.39, 32.98], [-5.95, 5.32, 32.69], [-1.85, 2.15, 31.98], [-3.77, 5.29, 32.43], [-7.77, 5.31, 32.43], [-5.8, 2.22, 32.02], [-1.96, 5.31, 32.41], [-7.88, 0.89, 31.04], [-4.01, 0.88, 31.06]], "relaxed_positions_A": [[-2.0, 2.42, 7.98], [-4.0, 1.23, 7.32], [-4.0, 0.01, 9.47], [-2.0, 4.25, 9.57], [-2.0, 2.81, 11.57], [-4.0, 1.39, 11.53], [-3.99, 0.0, 13.55], [-2.0, 4.24, 13.55], [-2.0, 2.82, 15.55], [-3.99, 1.41, 15.55], [-3.99, 0.0, 17.54], [-2.0, 4.24, 17.54], [-2.0, 2.82, 19.54], [-3.99, 1.41, 19.54], [-3.99, 0.0, 21.54], [-2.0, 4.24, 21.54], [-2.0, 2.82, 23.54], [-3.99, 1.41, 23.54], [-4.0, 5.64, 25.53], [-2.0, 4.23, 25.53], [-2.0, 2.86, 27.55], [-3.99, 1.43, 27.51], [-4.0, 5.55, 29.39], [-1.99, 4.11, 29.62], [-6.0, 2.42, 7.98], [-0.01, 1.23, 7.32], [-0.0, 0.01, 9.47], [-6.0, 4.25, 9.57], [-5.99, 2.81, 11.57], [-0.0, 1.39, 11.53], [-7.99, 0.0, 13.55], [-5.99, 4.24, 13.55], [-5.99, 2.82, 15.55], [0.0, 1.41, 15.55], [0.0, 0.0, 17.54], [-5.99, 4.24, 17.54], [-5.99, 2.82, 19.54], [-7.99, 1.41, 19.54], [-7.99, 0.0, 21.54], [-5.99, 4.24, 21.54], [-5.99, 2.82, 23.54], [0.0, 1.41, 23.54], [-7.99, 5.64, 25.53], [-5.99, 4.23, 25.54], [-5.99, 2.84, 27.58], [-7.99, 1.43, 27.51], [-7.98, 5.55, 29.38], [-5.99, 4.12, 29.65], [-0.03, 3.77, 48.67], [-3.76, 3.76, 48.68], [-5.91, 5.41, 47.9], [-1.86, 2.44, 47.82], [-3.87, 5.2, 47.7], [-7.85, 5.21, 47.69], [-5.88, 2.82, 47.87], [-1.92, 0.02, 47.57], [-7.69, 1.61, 46.82], [-4.16, 1.59, 46.81], [-7.69, 4.37, 46.09], [-4.11, 4.36, 46.12], [-1.95, 2.72, 45.54], [-5.83, 0.07, 45.29], [-3.78, 2.52, 45.23], [-7.81, 2.53, 45.18], [-1.88, 5.1, 45.08], [-5.97, 2.46, 44.83], [-0.27, 0.97, 44.11], [-3.62, 0.95, 44.12], [-0.27, 3.8, 43.65], [-3.6, 3.78, 43.66], [-5.98, 5.3, 42.97], [-1.86, 2.29, 42.67], [-3.8, 5.39, 42.55], [-7.81, 5.39, 42.62], [-5.86, 2.88, 42.49], [-1.98, 5.53, 42.18], [-7.61, 1.42, 41.49], [-4.27, 1.39, 41.48], [-7.61, 4.22, 41.05], [-4.26, 4.23, 41.05], [-1.97, 2.7, 40.35], [-5.87, 0.05, 40.06], [-3.82, 2.56, 39.99], [-7.81, 2.58, 39.97], [-1.85, 5.11, 39.88], [-5.96, 2.47, 39.58], [-0.27, 0.97, 38.86], [-3.61, 0.95, 38.89], [-0.27, 3.8, 38.44], [-3.6, 3.78, 38.44], [-5.98, 5.3, 37.75], [-1.86, 2.29, 37.45], [-3.8, 5.39, 37.33], [-7.81, 5.39, 37.4], [-5.86, 2.88, 37.27], [-1.98, 5.53, 36.96], [-7.64, 1.4, 36.32], [-4.25, 1.4, 36.33], [-7.65, 4.23, 35.78], [-4.23, 4.2, 35.81], [-1.99, 2.7, 35.06], [-5.87, 0.08, 34.96], [-3.82, 2.57, 34.76], [-7.76, 2.58, 34.71], [-1.8, 5.13, 34.75], [-5.96, 2.43, 34.46], [-0.09, 0.81, 33.81], [-3.77, 0.78, 33.87], [-0.09, 3.47, 33.02], [-3.82, 3.41, 33.01], [-5.94, 5.35, 32.67], [-1.85, 2.15, 31.94], [-3.77, 5.31, 32.41], [-7.77, 5.33, 32.4], [-5.8, 2.22, 32.01], [-1.95, 5.33, 32.42], [-7.88, 0.94, 31.05], [-3.99, 0.93, 31.07]], "largest_force_eV_per_A": 0.018}, "notes_on_the_results": {"warnings": ["The slab of CaTiO₃ carries a field, by which its levels are put 0.13 eV higher at the interface than in its middle. The values are less sure for that.", "In r²SCAN's narrower gaps the two crystals' bands overlap, so charge that passes between them may make the offsets too small."]}, "run_times": ["structure search with the learned potential PET-MAD and D3 (118 atoms): 234 s on 16 vCPUs (Intel Xeon).", "r²SCAN+rVV10 potentials and edges of a bulk crystal in our DFT code, 2 runs (2 to 20 atoms): 9 to 10 s each on 16 vCPUs (AMD EPYC, Intel Xeon).", "HSE06 band edges of a bulk crystal in our DFT code (2 atoms): 11 s on 16 vCPUs (Intel Xeon).", "HSE06 band edges of a bulk crystal in our DFT code (20 atoms): 12 s on 60 vCPUs (AMD EPYC).", "r²SCAN+rVV10 relaxation of a slab in our DFT code, 3 runs (48 to 118 atoms): 38 to 358 s each on 16 vCPUs (AMD EPYC).", "r²SCAN+rVV10 single point of a slab in our DFT code, 3 runs (48 to 118 atoms): 36 to 201 s each on 16 vCPUs (AMD EPYC)."]}